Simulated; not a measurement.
{"material": "P-3m1 La₂O₂Se(0001) on C2/m As₂Te₃(001)", "family": "junctions of semiconductors and insulators", "design": {"substrate": "As2Te3", "film": "La2O2Se", "fit": 1}, "method": "One abrupt interface between two stoichiometric slabs in vacuum, at 0 K, with the film strained to the substrate. Indices are on the axes of each space group's standard setting. Each crystal was relaxed beforehand in r²SCAN+rVV10 in VASP. The learned potential PET-MAD ranked its faces and endings, and with D3 chose the arrangement, and but for magnetic metals and some other magnets set the film's thinning and inner displacements and each slab's far face, which DFT holds as they are. r²SCAN+rVV10 in our DFT code (PAW, 480 eV, dipole correction) relaxed up to 6 Å on each side of the interface, and the same atoms of each slab alone, for up to three pairs of endings. The values are those of the pair with the highest work of separation less the cost of its two cuts, which is the potential's less what the bare slabs gain in DFT. Band edges are those of the unstrained bulk crystals in HSE06, plus any spin–orbit shift from r²SCAN in VASP, lined up by the atoms' potentials in each slab's middle, and followed to the interface along any field there.", "check_against_measurements": {"summary": "The valence offsets were compared with published measurements on 103 pairs, whatever face was measured, and the conduction offsets on 40, many of them derived from measured gaps. They were 0.91 and 0.93 eV off (root mean square). Half of the valence offsets were within 0.38 eV, but 19 missed by over 1 eV, and the worst by 3.9 eV. Sorted afterwards, those with a face that is said to be made neutral by a partly filled plane, or with a warning of a field, did no better than predicting no change, and those with a gap of over 6 eV were about 1.2 eV off. The work and the dipole are unchecked. About a fifth of the library was added after this comparison: most of its magnets, ordered alloys and semimetals, every crystal of over 24 atoms, and those with Pr, Nd or a noble gas.", "properties": {"valence offset": {"bar": "missed, with a mean error in a change of 0.92 eV, against a bar of 0.35 and 1.76 for predicting no change", "least_change_taken_as_resolved": "0.95 eV"}, "conduction offset": {"bar": "missed, with a mean error in a change of 0.70 eV, against a bar of 0.35 and 1.42 for predicting no change", "least_change_taken_as_resolved": "0.95 eV"}}}, "known_limit": "Our DFT code often warns that a k-mesh, which is shifted off Γ, lacks the crystal's symmetry. For 107 bulk crystals with that warning, the HSE06 gaps were within 0.1 eV of VASP's. Its effect on the slabs is untested.", "warnings": ["Spin–orbit coupling may close or invert As₂Te₃'s gap, which these edges don't allow for, so they may be out by a few tenths of an eV.", "Nothing tests how far the two crystals would react in time, or whether this interface could be grown. Other faces, endings or oxygen contents can give very different values."], "substrate": {"formula": "As2Te3", "space_group": "C2/m", "lattice_lengths_A": [14.653, 4.022, 10.022], "face": "(001)", "cells_in_the_ending": 1, "outer_planes_before_relaxing": "As, Te at 1.0 Å, Te at 1.5 Å, As at 3.0 Å", "on_the_relaxed_bare_face": "each element's outermost atom lies at a depth of 0.0 Å for As and 0.8 Å for Te", "hse06_gap_eV": 0.67, "r2scan_rvv10_gap_without_spin_orbit_coupling_eV": 0.57, "spin_orbit_coupling_included": true, "bare_ionisation_energy_eV": 4.89, "bare_electron_affinity_eV": 4.23}, "film": {"formula": "La2O2Se", "space_group": "P-3m1", "lattice_lengths_A": [4.074, 4.074, 7.153], "face": "(0001)", "cells_in_the_ending": 1, "outer_planes_before_relaxing": "O, La at 0.6 Å, Se at 2.7 Å", "on_the_relaxed_bare_face": "each element's outermost atom lies at a depth of 0.0 Å for O, 0.5 Å for La and 2.6 Å for Se", "note": "The lattice lengths are the unstrained crystal's, and the bare levels the strained film's.", "hse06_gap_eV": 3.26, "r2scan_rvv10_gap_without_spin_orbit_coupling_eV": 2.71, "spin_orbit_coupling_included": true, "bare_ionisation_energy_eV": 4.8, "bare_electron_affinity_eV": 1.54}, "fit": "4 cells of La₂O₂Se(0001) on 2 of As₂Te₃(001), with [11-20] along [010], in 58.9 Å² and 120 atoms; the film is strained by +3.8% and −1.3% in the plane and −1.0% along its normal", "values": {"valence_offset_eV": -0.26, "conduction_offset_eV": 2.33, "work_of_separation_J_per_m2": 0.43, "shortest_distance_across_A": 2.76, "interface_dipole_eV": -0.36, "alignment": "straddling (type I), with the lower conduction edge in As₂Te₃ and the higher valence edge in As₂Te₃"}, "standard_errors": {}, "definitions": {"valence_offset_eV": "The film's valence edge less the substrate's.", "conduction_offset_eV": "The film's conduction edge less the substrate's.", "work_of_separation_J_per_m2": "The energy to part the interface into two relaxed slabs, with the film still strained.", "shortest_distance_across_A": "The shortest distance between an atom of the substrate and one of the film.", "interface_dipole_eV": "How far joining raises the film's levels against the substrate's, from where a common vacuum level puts them."}, "search": ["the learned potential PET-MAD, with D3's dispersion, relaxed 32 placings, and has a work of separation of 0.55 J/m² for this one", "As₂Te₃ ends, before relaxing and in one cell of its face, in As, Te at 1.0 Å, Te at 1.5 Å, As at 3.0 Å", "La₂O₂Se ends, before relaxing and in one cell of its face, in O, La at 0.6 Å, Se at 2.7 Å"], "other_endings": [], "bonding": "shortest distance across 2.76 Å (O–As, the film's atom first); contacts within 1.17 times their covalent radii and 0.7 Å of both atoms' shortest: La–As 6.8 per nm² at 3.28–3.65 Å, La–Te 1.7 per nm² at 3.60 Å", "structure": {"cell_A": [[4.022, 0.0, 0.0], [0.0, 14.653, 0.0], [0.0, 0.0, 64.0]], "symbols": "As Te Te As Te Te As Te Te As As Te Te As Te Te As Te Te As As Te Te As Te Te As Te Te As As Te Te As Te Te As Te Te As As Te Te As Te Te As Te Te As As Te Te As Te Te As Te Te As O La Se La O O La Se La O O La Se La O O La Se La O O La Se La O O La Se La O O La Se La O O La Se La O O La Se La O O La Se La O O La Se La O O La Se La O", "substrate_atoms": 60, "positions_from_the_learned_potential_A": [[2.03, 6.98, 6.95], [0.0, 2.1, 7.79], [0.01, 5.91, 8.38], [2.01, 1.3, 9.76], [2.01, 3.81, 10.86], [4.02, 0.3, 11.52], [4.02, 2.82, 12.61], [4.02, 5.44, 14.07], [2.01, 1.92, 14.54], [2.01, 4.35, 15.57], [4.02, 0.54, 16.82], [4.02, 2.98, 17.85], [0.0, 6.78, 18.32], [2.01, 2.07, 19.78], [2.01, 4.61, 20.87], [4.02, 1.1, 21.52], [4.02, 3.63, 22.6], [4.02, 6.25, 24.06], [2.01, 2.73, 24.53], [2.01, 5.16, 25.56], [4.02, 1.35, 26.81], [4.02, 3.79, 27.84], [2.01, 0.26, 28.31], [2.01, 2.88, 29.77], [1.99, 5.41, 30.93], [0.0, 1.94, 31.54], [4.0, 4.39, 32.65], [3.98, 7.18, 34.24], [1.99, 3.5, 34.64], [1.97, 5.94, 35.52], [0.01, 14.3, 6.95], [2.01, 9.43, 7.79], [2.02, 13.23, 8.38], [4.02, 8.63, 9.76], [0.0, 11.13, 10.86], [2.01, 7.62, 11.52], [2.01, 10.15, 12.61], [2.01, 12.77, 14.07], [4.02, 9.25, 14.54], [0.0, 11.68, 15.57], [2.01, 7.87, 16.82], [2.01, 10.3, 17.85], [2.01, 14.11, 18.32], [0.0, 9.4, 19.78], [4.02, 11.93, 20.87], [2.01, 8.43, 21.52], [2.01, 10.96, 22.6], [2.01, 13.58, 24.06], [4.02, 10.06, 24.53], [0.0, 12.49, 25.56], [2.01, 8.68, 26.81], [2.01, 11.11, 27.84], [0.0, 7.59, 28.31], [0.0, 10.21, 29.77], [0.02, 12.73, 30.89], [2.01, 9.22, 31.56], [2.01, 11.74, 32.61], [2.03, 14.55, 33.76], [0.03, 11.04, 34.69], [0.02, 13.56, 35.24], [3.96, 7.33, 57.05], [1.94, 8.5, 56.52], [3.95, 9.74, 54.46], [3.95, 7.32, 52.4], [1.94, 8.55, 51.78], [3.95, 7.29, 50.03], [1.94, 8.53, 49.41], [3.95, 9.75, 47.36], [3.95, 7.32, 45.32], [1.94, 8.55, 44.7], [3.95, 7.29, 42.95], [1.94, 8.53, 42.3], [3.95, 9.76, 40.28], [3.96, 7.35, 38.14], [1.94, 8.55, 37.7], [1.95, 3.67, 57.05], [3.95, 4.84, 56.52], [1.94, 6.08, 54.46], [1.94, 3.65, 52.4], [3.95, 4.89, 51.78], [1.94, 3.63, 50.03], [3.95, 4.86, 49.41], [1.94, 6.09, 47.36], [1.94, 3.65, 45.32], [3.95, 4.89, 44.7], [1.94, 3.63, 42.95], [3.95, 4.88, 42.31], [1.94, 6.12, 40.27], [1.95, 3.65, 38.18], [3.96, 4.84, 37.7], [3.96, 0.0, 57.05], [1.94, 1.17, 56.52], [3.95, 2.42, 54.46], [3.95, 14.64, 52.4], [1.94, 1.23, 51.78], [3.95, 14.62, 50.03], [1.94, 1.2, 49.41], [3.95, 2.42, 47.36], [3.95, 14.64, 45.32], [1.94, 1.23, 44.7], [3.95, 14.62, 42.95], [1.94, 1.21, 42.32], [3.95, 2.46, 40.31], [3.94, 0.03, 38.28], [1.94, 1.19, 37.75], [1.95, 11.0, 57.05], [3.95, 12.16, 56.52], [1.94, 13.41, 54.46], [1.94, 10.98, 52.4], [3.95, 12.22, 51.78], [1.94, 10.95, 50.03], [3.95, 12.19, 49.41], [1.94, 13.41, 47.36], [1.94, 10.98, 45.32], [3.95, 12.22, 44.7], [1.94, 10.95, 42.95], [3.95, 12.19, 42.31], [1.93, 13.43, 40.32], [1.93, 10.98, 38.17], [3.93, 12.19, 37.81]], "relaxed_positions_A": [[2.03, 6.98, 6.95], [0.0, 2.1, 7.79], [0.01, 5.91, 8.38], [2.01, 1.3, 9.76], [2.01, 3.81, 10.86], [4.02, 0.3, 11.52], [4.02, 2.82, 12.61], [4.02, 5.44, 14.07], [2.01, 1.92, 14.54], [2.01, 4.35, 15.57], [4.02, 0.54, 16.82], [4.02, 2.98, 17.85], [0.0, 6.78, 18.32], [2.01, 2.07, 19.78], [2.01, 4.61, 20.87], [4.02, 1.1, 21.52], [4.02, 3.63, 22.6], [4.02, 6.25, 24.06], [2.01, 2.73, 24.53], [2.01, 5.16, 25.56], [4.02, 1.35, 26.81], [4.02, 3.79, 27.84], [2.01, 0.26, 28.31], [2.01, 2.88, 29.77], [2.0, 5.37, 30.94], [0.0, 1.91, 31.49], [4.01, 4.36, 32.67], [4.0, 7.06, 34.13], [2.0, 3.46, 34.6], [1.99, 5.9, 35.54], [0.01, 14.3, 6.95], [2.01, 9.43, 7.79], [2.02, 13.23, 8.38], [4.02, 8.63, 9.76], [0.0, 11.13, 10.86], [2.01, 7.62, 11.52], [2.01, 10.15, 12.61], [2.01, 12.77, 14.07], [4.02, 9.25, 14.54], [0.0, 11.68, 15.57], [2.01, 7.87, 16.82], [2.01, 10.3, 17.85], [2.01, 14.11, 18.32], [0.0, 9.4, 19.78], [4.02, 11.93, 20.87], [2.01, 8.43, 21.52], [2.01, 10.96, 22.6], [2.01, 13.58, 24.06], [4.02, 10.06, 24.53], [0.0, 12.49, 25.56], [2.01, 8.68, 26.81], [2.01, 11.11, 27.84], [0.0, 7.59, 28.31], [0.0, 10.21, 29.77], [0.02, 12.71, 30.87], [2.01, 9.2, 31.49], [2.01, 11.71, 32.59], [2.02, 14.43, 33.72], [0.03, 10.93, 34.59], [0.01, 13.43, 35.27], [3.94, 7.33, 57.03], [1.93, 8.5, 56.5], [3.94, 9.74, 54.44], [3.94, 7.31, 52.38], [1.93, 8.55, 51.76], [3.94, 7.29, 50.01], [1.93, 8.52, 49.39], [3.94, 9.75, 47.34], [3.94, 7.31, 45.3], [1.93, 8.55, 44.68], [3.94, 7.29, 42.92], [1.93, 8.53, 42.3], [3.94, 9.76, 40.25], [3.95, 7.36, 38.18], [1.93, 8.57, 37.68], [1.93, 3.67, 57.03], [3.94, 4.84, 56.5], [1.93, 6.08, 54.44], [1.93, 3.65, 52.38], [3.94, 4.89, 51.76], [1.93, 3.63, 50.01], [3.94, 4.86, 49.39], [1.93, 6.09, 47.34], [1.93, 3.65, 45.3], [3.94, 4.89, 44.68], [1.93, 3.63, 42.92], [3.94, 4.87, 42.3], [1.93, 6.1, 40.23], [1.93, 3.64, 38.2], [3.95, 4.85, 37.63], [3.94, 0.0, 57.03], [1.93, 1.17, 56.5], [3.94, 2.42, 54.44], [3.94, 14.64, 52.38], [1.93, 1.22, 51.76], [3.94, 14.62, 50.01], [1.93, 1.2, 49.39], [3.94, 2.42, 47.34], [3.94, 14.64, 45.3], [1.93, 1.22, 44.68], [3.94, 14.62, 42.92], [1.93, 1.2, 42.31], [3.94, 2.46, 40.27], [3.93, 0.04, 38.3], [1.93, 1.2, 37.75], [1.93, 10.99, 57.03], [3.94, 12.16, 56.5], [1.93, 13.4, 54.44], [1.93, 10.98, 52.38], [3.94, 12.21, 51.76], [1.93, 10.95, 50.01], [3.94, 12.19, 49.39], [1.93, 13.41, 47.34], [1.93, 10.98, 45.3], [3.94, 12.21, 44.68], [1.93, 10.95, 42.92], [3.94, 12.19, 42.3], [1.93, 13.42, 40.28], [1.92, 10.97, 38.2], [3.92, 12.19, 37.73]], "largest_force_eV_per_A": 0.054}, "run_times": ["structure search with the learned potential PET-MAD and D3 (120 atoms): 166 s on 16 vCPUs (AMD EPYC).", "r²SCAN+rVV10 potentials and edges of a bulk crystal in our DFT code, 2 runs (5 to 10 atoms): 5 to 6 s each on 16 vCPUs (AMD EPYC).", "HSE06 band edges of a bulk crystal in our DFT code, 2 runs (5 to 10 atoms): 7 to 19 s each on 16 vCPUs (AMD EPYC).", "r²SCAN+rVV10 relaxation of a slab in our DFT code, 3 runs (60 to 120 atoms): 92 to 1,223 s each on 16 vCPUs (AMD EPYC).", "r²SCAN+rVV10 single point of a slab in our DFT code, 3 runs (60 to 120 atoms): 59 to 338 s each on 16 vCPUs (AMD EPYC)."]}